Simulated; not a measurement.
{"property": "ideal tensile strength", "host": "CuPd", "host_structure": "B2", "load": "tension along [1 1 0]", "series": ["Ideal strengths of B2 CuPd", "The ideal strength of B2 crystals in tension along [1 1 0]"], "definition": "The crystal is stretched along [1 1 0], which is z, with its atoms and the other five stresses relaxed. The x axis is along [0 0 1]. The ideal strength is the first peak of the true stress against the engineering strain, along a path that keeps the cell's periodicity and the symmetry that the load leaves. It is an upper bound for a crystal with no defects, and real ones usually fail far below it.", "method": "r²SCAN, PBEsol and RPBE each relaxed the crystal and followed its own path, in VASP 6.6.1 (a patched build), in a cell of 2 atoms with 5,488 k-points and Methfessel–Paxton smearing of 0.2 eV. All values are from plane waves to 600 eV and the PAW datasets Cu_GW and Pd_sv_GW. Stresses were corrected for the basis's Pulay stress. An optimiser of ours relaxed whatever the load's symmetry leaves free, until what was left should change the stress by about 1% or 0.02 GPa, though a point, even the peak, can be some 6% high where the crystal is about to give way. The highest point was then nudged, within that symmetry, and relaxed again more tightly. A fall of under 2% or 0.12 GPa isn't counted as a peak. The peak is the highest calculated point, so its strain can be off by half a step, and its stress can be about 2% low. The runs had no spin, and at the highest stress a start from parallel moments found no lower state. r²SCAN's path was tested near its highest stress, and further back if it was unstable there. The test took the phonons by finite displacements (Phonopy), at the 16 wavevectors of a supercell of 32 atoms with 216 k-points, and long waves in every direction from the elastic constants under that stress. It misses instabilities at other wavevectors, and any that has healed by that strain. Wavevectors are in the conventional cell's reciprocal vectors. There is no spin–orbit coupling, zero-point motion or temperature.", "known_errors": "On the cases calculated so far, the main method missed its check against published measurements, most of them taken from abstracts or at second hand: the limit in tension should be at least the strength of the best whiskers, nanowires and sheets, and was 2.4 times that at the median of 31 axes. But it was over 10% below in 5, mostly fcc metals along [1 1 0], whose measurements are themselves doubtful. Over all, the order was right in 84% of the pairs whose measurements differ by over 30%. In a sample of cases, a finer k-mesh with less smearing moved most peaks by under 1%, but several metals' by up to 7%. Where a curve pauses, the mesh can also decide whether that pause counts as the first peak, and so change the value severalfold. Single points in a second code, our DFT code, on the same structures gave most peak stresses within 2%, and all over 1 GPa within 6%. A metal's first slope is less certain than its peak. ", "peak_stress_GPa": {"r2SCAN": 23.9, "PBEsol": 26.6, "RPBE": 19.6}, "agreement": "The methods span 7 GPa, or 30% of their mean size.", "strain_at_the_peak_percent": {"r2SCAN": 30.0, "PBEsol": 30.0, "RPBE": 27.5}, "how_the_path_ends": {"r2SCAN, PBEsol and RPBE": "The stress passes through a smooth peak."}, "earlier_instability": "In r²SCAN the path becomes unstable at about 3.3% strain and 4.46 GPa, which is 19% of its highest stress, by a soft phonon at q = (0.5, 0.5, 0). Beyond that the crystal would leave this path. It may fail there, or turn into a less symmetric form that carries more, which wasn't followed.", "peak_stress_over_modulus_under_this_load_r2SCAN": 0.178, "unstrained_crystal": {"space_group": "Pm-3m (221)", "conventional_cell_to_which_the_indices_refer": {"r2SCAN": {"a_ang": 2.98}, "PBEsol": {"a_ang": 2.961}, "RPBE": {"a_ang": 3.046}}, "modulus_under_this_load_from_the_elastic_constants_r2SCAN_GPa": 134, "the_same_from_a_parabola_through_the_path's_first_three_points_r2SCAN_GPa": 138, "structure_r2SCAN": {"cell_ang": [[0.0, 2.107, 2.107], [0.0, -2.107, 2.107], [2.98, 0.0, 0.0]], "atoms_ang": ["Cu 0.000 0.000 0.000", "Pd 1.490 0.000 2.107"]}}, "path_r2SCAN": {"columns": ["strain_percent", "stress_GPa", "energy_meV_per_atom", "volume_change_percent", "strain_along_x_percent", "strain_along_y_percent", "the_Cu–Pd_bond_that_stretches_most_ang"], "rows": ["0.0 | 0.01 | 0.0 | 0.0 | 0.0 | 0.0 | 2.581", "1.0 | 1.38 | 0.6 | 0.3 | -1.0 | 0.3 | 2.589", "2.5 | 3.44 | 3.5 | 0.7 | -2.4 | 0.7 | 2.603", "5.0 | 6.53 | 13.6 | 1.6 | -4.9 | 1.8 | 2.627", "7.5 | 9.62 | 29.6 | 2.7 | -6.9 | 2.6 | 2.656", "10.0 | 13.0 | 51.7 | 4.0 | -8.1 | 3.0 | 2.692", "12.5 | 16.0 | 79.8 | 5.6 | -9.0 | 3.1 | 2.731", "15.0 | 18.5 | 113.1 | 7.1 | -9.8 | 3.2 | 2.771", "17.5 | 20.5 | 150.7 | 8.8 | -10.3 | 3.2 | 2.813", "20.0 | 22.0 | 191.4 | 10.5 | -10.8 | 3.2 | 2.857", "22.5 | 23.0 | 234.3 | 12.3 | -11.2 | 3.2 | 2.9", "25.0 | 23.6 | 278.5 | 14.1 | -11.6 | 3.3 | 2.945", "27.5 | 23.9 | 323.3 | 15.8 | -12.0 | 3.2 | 2.99", "30.0 | 23.9 | 368.2 | 17.7 | -12.2 | 3.2 | 3.036", "32.5 | 23.7 | 412.7 | 19.6 | -12.5 | 3.1 | 3.081", "35.0 | 23.3 | 456.6 | 21.6 | -12.6 | 3.1 | 3.129"]}, "tests_of_stability_r2SCAN": {"columns": ["strain_percent", "lowest_phonon", "stiffness_of_the_softest_long_wave_GPa"], "rows": ["2.5 | 0.75 THz at q = (0.5, 0.5, 0) | 10.3", "5.0 | 1.07i THz at q = (0.5, 0.5, 0) | -0.2", "10.0 | 1.75i THz at q = (0.5, 0.5, 0) | -9.9", "15.0 | 2.03i THz at q = (0.5, 0.5, 0) | -14.9", "22.5 | 2.34i THz at q = (0.5, 0.5, 0) | -32.2"]}, "path_PBEsol_strain_percent_and_stress_GPa": "0.0 0.01; 1.0 1.36; 2.5 3.51; 5.0 6.79; 7.5 10.2; 10.0 14.0; 12.5 17.4; 15.0 20.3; 17.5 22.6; 20.0 24.3; 22.5 25.4; 25.0 26.2; 27.5 26.5; 30.0 26.6; 32.5 26.3; 35.0 25.9", "path_RPBE_strain_percent_and_stress_GPa": "0.0 -0.01; 1.0 1.04; 2.5 2.66; 5.0 5.22; 7.5 7.87; 10.0 10.6; 12.5 13.1; 15.0 15.3; 17.5 17.0; 20.0 18.1; 22.5 18.9; 25.0 19.4; 27.5 19.6; 30.0 19.5; 32.5 19.2; 35.0 18.8", "at_the_highest_stress_r2SCAN": {"space_group": "Cmmm (65)", "stresses_xx_yy_zz_yz_xz_xy_GPa_tension_positive": [0.03, 0.01, 23.9, 0.0, 0.0, 0.0], "bonds_in_the_cell_with_their_lengths_unstrained_and_here_ang": ["4 Cu–Pd: 2.58 to 3.04", "2 Cu–Cu: 2.98 to 3.50", "2 Pd–Pd: 2.98 to 3.50", "4 Cu–Pd: 2.58 to 2.54", "1 Cu–Cu: 2.98 to 2.62", "1 Pd–Pd: 2.98 to 2.62"], "structure": {"cell_ang": [[0.0, 2.174, 2.739], [0.0, -2.174, 2.739], [2.616, 0.0, 0.0]], "atoms_ang": ["Cu 0.000 0.000 0.000", "Pd 1.308 0.000 2.739"]}}, "run_times": ["r²SCAN relaxation of the crystal, in VASP (2 atoms): 168 s on 16 vCPUs (AMD EPYC).", "r²SCAN relaxations along the path, in VASP, 2 runs (2 atoms): 609 to 1,270 s each on 16 vCPUs (Intel Xeon).", "r²SCAN single point at the peak, and a trial of moments, in VASP (2 atoms): 341 s on 16 vCPUs (AMD EPYC).", "r²SCAN phonons and stiffness of the unstrained crystal, in VASP (32 atoms): 3,199 s on 32 vCPUs (AMD EPYC).", "r²SCAN phonons and stiffness of the strained crystal, in VASP, 5 runs (32 atoms): 4,223 to 12,894 s each on 32 vCPUs (AMD EPYC, Intel Xeon).", "PBEsol relaxation of the crystal, in VASP (2 atoms): 34 s on 16 vCPUs (AMD EPYC).", "PBEsol relaxations along the path, in VASP (2 atoms): 664 s on 16 vCPUs (AMD EPYC).", "RPBE relaxation of the crystal, in VASP (2 atoms): 44 s on 16 vCPUs (AMD EPYC).", "RPBE relaxations along the path, in VASP (2 atoms): 977 s on 16 vCPUs (AMD EPYC)."]}